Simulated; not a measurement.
{"series": "Adsorption of Hacac on H-ended Ge", "what_changes": "the face", "about": "These values are gathered from the members' own records, and the series may have further members that aren't given here. A pair of members is compared in the methods that have both. The methods disagree on it if two put it in opposite orders, each by more than any stated margin, and it's otherwise too close to tell if one is within that margin. Signs are counted likewise. A percentage is null where the mean size is within the margin. Agreement between methods doesn't show that they're right.", "quantities": [{"quantity": "adsorption energy, in eV", "methods_and_checks": ["Plane-wave PAW DFT, with one adsorbate in a periodic slab's cell. A learned potential proposed the poses, r²SCAN+rVV10 relaxed the best, and the other functionals took its lowest structure, which they relaxed again on metals and left as it was elsewhere, so another form may be lower in them. Each value is for the lowest structure found in which the adsorbate stays whole, counted from the clean slab and the free adsorbate, and is negative for binding. A member that reacted in every start, or in effect in its lowest structure, is missing. Reactions weren't searched for and no barrier was calculated, so a member with no remark on a lower product may be only metastable too. Members can also differ in their cell, as each one's coverage shows, and unlike surfaces in their slab's thickness and in how fully they're ended."], "members": [{"member": "Ge(100)-(2×1), with one H on each dimer atom", "note": "0.8 per nm²; no bond to the surface; its class is unchecked against measurements", "r²SCAN+rVV10": -0.46, "rev-vdW-DF2": -0.38, "RPBE-D3": -0.35, "HSE06-D3": -0.51, "ωB97M-V": -0.6}, {"member": "Ge(110), with one H on each top Ge atom", "note": "0.7 per nm²; no bond to the surface; its class is unchecked against measurements", "r²SCAN+rVV10": -0.41, "rev-vdW-DF2": -0.38, "RPBE-D3": -0.38, "HSE06-D3": -0.46, "ωB97M-V": -0.47}, {"member": "Ge(111), with one H on each top Ge atom", "note": "0.8 per nm²; no bond to the surface; its class is unchecked against measurements", "r²SCAN+rVV10": -0.36, "rev-vdW-DF2": -0.34, "RPBE-D3": -0.35, "HSE06-D3": -0.44, "ωB97M-V": -0.43}], "agreement": {"margin": 0.05, "all methods": {"on_each_member's_sign": {"agree": 3, "disagree": 0}, "on_each_pair's_order": {"agree": 0, "disagree": 0, "too_close_to_tell": 3}}, "rev-vdW-DF2 against r²SCAN+rVV10": {"on_each_member's_sign": {"agree": 3, "disagree": 0}, "on_each_pair's_order": {"agree": 0, "disagree": 0, "too_close_to_tell": 3}, "mean_difference": 0.0433, "mean_absolute_difference_as_percent_of_the_mean_size": 10.6, "mean_absolute_difference_in_changes_between_members_as_percent_of_their_mean_size": 60.0}, "RPBE-D3 against r²SCAN+rVV10": {"on_each_member's_sign": {"agree": 3, "disagree": 0}, "on_each_pair's_order": {"agree": 0, "disagree": 0, "too_close_to_tell": 3}, "mean_difference": 0.05, "mean_absolute_difference_as_percent_of_the_mean_size": 12.2, "mean_absolute_difference_in_changes_between_members_as_percent_of_their_mean_size": 100.0}, "HSE06-D3 against r²SCAN+rVV10": {"on_each_member's_sign": {"agree": 3, "disagree": 0}, "on_each_pair's_order": {"agree": 1, "disagree": 0, "too_close_to_tell": 2}, "mean_difference": -0.06, "mean_absolute_difference_as_percent_of_the_mean_size": 14.6, "mean_absolute_difference_in_changes_between_members_as_percent_of_their_mean_size": 30.0}, "ωB97M-V against r²SCAN+rVV10": {"on_each_member's_sign": {"agree": 3, "disagree": 0}, "on_each_pair's_order": {"agree": 1, "disagree": 0, "too_close_to_tell": 2}, "mean_difference": -0.09, "mean_absolute_difference_as_percent_of_the_mean_size": 22.0, "mean_absolute_difference_in_changes_between_members_as_percent_of_their_mean_size": 80.0}}}]}